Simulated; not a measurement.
{"title": "N dissolved in Al₃Sc, between its sites and at its vacancies", "series": ["Light impurities in Al₃Sc, at Al vacancies", "Light impurities in Al₃Sc, at Sc vacancies", "Light impurities in Al₃Sc, between the sites", "N in intermetallic compounds, at vacancies", "N in intermetallic compounds, between the sites"], "method": "Plane-wave PAW DFT in VASP 6.6.1, in a neutral periodic cell of the ideal crystal, of fixed size, with no spin–orbit coupling. The supercells have no spin, though PBEsol tested the guest's main structures for a moment. The learned potentials PET-OMat-S 1.0 and PET-MAD-S 1.6 proposed structures and shaped the optimiser's steps, and give none of the values. r²SCAN relaxed them with quicker settings: a coarse 2×2×2 k-mesh, a smearing of 0.2 eV, a cutoff of 400 eV, and softer PAW datasets, some with fewer semicore shells. Those also gave the guest's force constants, by central differences with the host held still. Its final energies are single points at 500 eV, with the recommended or harder datasets, on a 5×5×5 mesh in the coarse mesh's density (Harris's energy), extrapolated from a smearing of 0.1 eV to none. For those each structure was given any symmetry that it had within 0.1 Å, and stretched to those datasets' lattice, which was relaxed at 800 eV. r²SCAN+rVV10, PBEsol and RPBE gave single points at those structures on the coarse mesh, stretched to each one's own lattice (for r²SCAN+rVV10 only to first order, by the pressure), and take r²SCAN's correction for the mesh and its force constants. Each relaxed its own gases and elements.", "search": "Each potential relaxed the guest from starts all over the crystal and within 2.8 Å of each vacancy, and shook the lowest forms. Forms with a neighbour of another element in the vacancy, and the guest at that neighbour's site, were also sought. r²SCAN screened the unlike low ones by single points, and relaxed the likeliest. A lower form can be missed, and the guest meets no other defect or guest. Twenty random cases were searched again, harder and from another seed but with the same potentials. They gave no lower interstitial, and one trap that was 0.04 eV lower. ", "definitions": "A solution energy is that of putting one guest atom in the crystal, in the lowest form found, and is positive where that costs energy. It's static unless it has the zero-point energies, of the guest and the gas alone. At a vacancy the guest may take the empty site or lie beside it, and the removed atom joins its own pure element (face-centred cubic Al; hexagonal close-packed Sc), so those energies are lower in a crystal that is poor in that element, and the sites are not for one equilibrium. A binding energy is that gained when an interstitial guest meets a vacancy that is already there. A solubility is the guests per host atom in equilibrium with 1 bar of each named gas, for an ideal gas and guests that don't meet. Above about −2 it only says how far the guest's activity must fall for the solution to be dilute, and any compound that the guest forms with the host would cap it. Values at a temperature count the guest's own harmonic vibrations and its equivalent places, but not the host's vibrations, expansion, melting or changes of phase, which can be worth a decade or two. A relaxation volume is the defect's swelling of the crystal at a fixed shape: the rise in the cell's pressure times its volume, over the bulk modulus for an even scaling of the perfect crystal. A free crystal's can differ much where the crystal is anisotropic or its atoms shift under pressure, and a small one even in sign. The strain energy is roughly what the even swelling would release, and hasn't been taken off.", "known_errors": "We found no sound measurement for this sort of guest and host, so these values are unchecked. In tests, a still finer mesh moved solution and binding energies by up to 0.07 eV (6%) in eight cases, harder datasets at 600 eV by up to 0.04 eV (1%) in six, and a self-consistent density moved five solution energies by up to 0.03 eV (1%). Seventeen metals' vacancies were within 3% of a second program's. The fine mesh's own correction can be 0.6 eV (20 to 60%), so the other methods, which borrow it, aren't wholly independent. The cell's size wasn't tested. Relaxation volumes come from the coarse mesh, and were up to 12% off for five interstitials, and probably about 20% for copper's vacancy, though one doubtful test gave 50%.", "host": {"name": "Al₃Sc", "structure": "Cu₃Au type", "space_group": "Pm-3m (221)", "r²SCAN lattice constants, Å": [4.087, 4.087, 4.087], "r²SCAN bulk modulus, under a uniform stretch with no relaxation, GPa": 92, "supercell": "108 sites, about 12 Å or more from their images", "formation energy, eV per atom": {"r²SCAN": -0.49, "r²SCAN+rVV10": -0.49, "PBEsol": -0.47, "RPBE": -0.44}, "r²SCAN mean Bader charges, e": {"Al": -0.42, "Sc": 1.25}}, "forms": {"as an interstitial": {"solution energy, eV": {"from N₂ gas": {"static": {"r²SCAN": -0.65, "r²SCAN+rVV10": -0.77, "PBEsol": -0.73, "RPBE": -0.11}, "with zero-point energies": {"r²SCAN": -0.64, "r²SCAN+rVV10": -0.76, "PBEsol": -0.72, "RPBE": -0.1}}, "from NH₃, leaving H₂": {"static": {"r²SCAN": 0.34, "r²SCAN+rVV10": 0.23, "PBEsol": 0.5, "RPBE": 0.7}, "with zero-point energies": {"r²SCAN": -0.09, "r²SCAN+rVV10": -0.2, "PBEsol": 0.08, "RPBE": 0.29}}}, "agreement": "r²SCAN, r²SCAN+rVV10, PBEsol and RPBE put the static solution energy from N₂ gas from -0.77 to -0.11 eV, a spread of 102% of r²SCAN's value.", "log₁₀ of the solubility in this form": {"under N₂": {"100 °C": {"r²SCAN": 4.4, "r²SCAN+rVV10": 6.0, "PBEsol": 5.4, "RPBE": -2.9}, "400 °C": {"r²SCAN": 0.4, "r²SCAN+rVV10": 1.3, "PBEsol": 1.0, "RPBE": -3.6}, "800 °C": {"r²SCAN": -1.3, "r²SCAN+rVV10": -0.8, "PBEsol": -1.0, "RPBE": -3.9}}, "under NH₃ and H₂": {"100 °C": {"r²SCAN": 1.1, "r²SCAN+rVV10": 2.6, "PBEsol": -1.2, "RPBE": -4.0}, "400 °C": {"r²SCAN": 1.2, "r²SCAN+rVV10": 2.0, "PBEsol": -0.1, "RPBE": -1.7}, "800 °C": {"r²SCAN": 1.4, "r²SCAN+rVV10": 1.9, "PBEsol": 0.6, "RPBE": -0.4}}}, "r²SCAN's lowest form": {"form": "The guest lies 2.04 Å from the nearest site, which is one of Al.", "guest's nearest atoms' distances, Å": {"Al": [2.01, 2.01, 2.01, 2.01], "Sc": [2.17, 2.17]}, "guest's Bader charge, e": -2.63, "guest's Bader volume, Å³": 15.0, "quanta of the guest's vibrations, meV": [53, 53, 66], "relaxation volume, Å³": 5.1, "strain energy of the fixed cell, eV": 0.0, "atoms around the guest (x y z from it, Å)": "Al -2.01 0.00 0.00; Al 2.01 0.00 0.00; Al 0.00 2.01 0.00; Al 0.00 -2.01 0.00; Sc 0.00 0.00 -2.17; Sc 0.00 0.00 2.17; Al -2.05 2.05 -2.06; Al 2.05 2.05 -2.06"}}, "at the Al vacancy": {"lone vacancy's formation energy, eV": {"r²SCAN": 1.53, "r²SCAN+rVV10": 1.59, "PBEsol": 1.6, "RPBE": 1.36}, "solution energy, with the making of the vacancy, eV": {"from N₂ gas": {"static": {"r²SCAN": 0.19, "r²SCAN+rVV10": 0.14, "PBEsol": 0.25, "RPBE": 0.59}, "with zero-point energies": {"r²SCAN": 0.21, "r²SCAN+rVV10": 0.16, "PBEsol": 0.27, "RPBE": 0.61}}, "from NH₃, leaving H₂": {"static": {"r²SCAN": 1.18, "r²SCAN+rVV10": 1.14, "PBEsol": 1.48, "RPBE": 1.41}, "with zero-point energies": {"r²SCAN": 0.76, "r²SCAN+rVV10": 0.72, "PBEsol": 1.07, "RPBE": 1.0}}}, "binding energy, eV": {"static": {"r²SCAN": 0.7, "r²SCAN+rVV10": 0.69, "PBEsol": 0.62, "RPBE": 0.66}, "with zero-point energies": {"r²SCAN": 0.69, "r²SCAN+rVV10": 0.67, "PBEsol": 0.61, "RPBE": 0.65}}, "agreement": "r²SCAN, r²SCAN+rVV10, PBEsol and RPBE put the static binding energy from 0.62 to 0.70 eV, a spread of 11% of r²SCAN's value.", "log₁₀ of the vacancies per host atom that would trap half of the guests": {"100 °C": {"r²SCAN": -9.9, "r²SCAN+rVV10": -9.8, "PBEsol": -8.9, "RPBE": -9.4}, "400 °C": {"r²SCAN": -5.8, "r²SCAN+rVV10": -5.7, "PBEsol": -5.2, "RPBE": -5.5}, "800 °C": {"r²SCAN": -3.8, "r²SCAN+rVV10": -3.8, "PBEsol": -3.5, "RPBE": -3.7}}, "in r²SCAN": {"form": "The guest lies 1.87 Å from the nearest site, which is one of Al. Site with no atom of its own within 0.7 Å: Al (2.2 Å from the guest).", "guest's nearest atoms' distances, Å": {"Al": [1.92, 1.94, 1.94], "Sc": [2.14, 2.14]}, "guest's Bader charge, e": -2.41, "guest's Bader volume, Å³": 16.1, "quanta of the guest's vibrations, meV": [58, 65, 69], "relaxation volume, Å³": 4.0, "strain energy of the fixed cell, eV": 0.0, "atoms around the guest (x y z from it, Å)": "Al 0.00 1.92 0.00; Al 0.00 -0.31 1.91; Al 0.00 -0.31 -1.91; Sc -2.13 -0.15 0.00; Sc 2.13 -0.15 0.00; Al -2.07 1.90 2.06; Al 2.07 1.90 2.06; Al -2.07 1.90 -2.06; Al 2.07 1.90 -2.06"}}, "at the Sc vacancy": {"lone vacancy's formation energy, eV": {"r²SCAN": 2.48, "r²SCAN+rVV10": 2.55, "PBEsol": 2.49, "RPBE": 2.18}, "solution energy, with the making of the vacancy, eV": {"from N₂ gas": {"static": {"r²SCAN": 1.56, "r²SCAN+rVV10": 1.51, "PBEsol": 1.57, "RPBE": 1.83}, "with zero-point energies": {"r²SCAN": 1.57, "r²SCAN+rVV10": 1.53, "PBEsol": 1.58, "RPBE": 1.84}}, "from NH₃, leaving H₂": {"static": {"r²SCAN": 2.55, "r²SCAN+rVV10": 2.51, "PBEsol": 2.79, "RPBE": 2.65}, "with zero-point energies": {"r²SCAN": 2.12, "r²SCAN+rVV10": 2.08, "PBEsol": 2.37, "RPBE": 2.23}}}, "binding energy, eV": {"static": {"r²SCAN": 0.28, "r²SCAN+rVV10": 0.27, "PBEsol": 0.2, "RPBE": 0.23}, "with zero-point energies": {"r²SCAN": 0.27, "r²SCAN+rVV10": 0.27, "PBEsol": 0.19, "RPBE": 0.23}}, "agreement": "r²SCAN, r²SCAN+rVV10, PBEsol and RPBE put the static binding energy from 0.20 to 0.28 eV, a spread of 29% of r²SCAN's value.", "log₁₀ of the vacancies per host atom that would trap half of the guests": {"100 °C": {"r²SCAN": -4.6, "r²SCAN+rVV10": -4.5, "PBEsol": -3.5, "RPBE": -4.0}, "400 °C": {"r²SCAN": -2.9, "r²SCAN+rVV10": -2.9, "PBEsol": -2.3, "RPBE": -2.6}, "800 °C": {"r²SCAN": -2.2, "r²SCAN+rVV10": -2.1, "PBEsol": -1.8, "RPBE": -2.0}}, "in r²SCAN": {"form": "The guest lies 1.95 Å from the nearest site, which is one of Sc. Site with no atom of its own within 0.7 Å: Sc (1.9 Å from the guest).", "guest's nearest atoms' distances, Å": {"Al": [1.95, 1.95, 1.95, 1.95], "Sc": [2.24]}, "guest's Bader charge, e": -2.62, "guest's Bader volume, Å³": 17.4, "quanta of the guest's vibrations, meV": [46, 66, 66], "relaxation volume, Å³": -3.9, "strain energy of the fixed cell, eV": 0.0, "atoms around the guest (x y z from it, Å)": "Al 1.95 0.00 -0.01; Al -1.95 0.00 -0.01; Al 0.00 1.95 -0.01; Al 0.00 -1.95 -0.01; Sc 0.00 0.00 2.24; Al 2.04 2.04 -1.97; Al -2.04 2.04 -1.97; Al 2.04 -2.04 -1.97; Al -2.04 -2.04 -1.97"}}}, "run_times": ["a perfect crystal, relaxed in r²SCAN in VASP, 4 runs (1 to 4 atoms): 45 to 265 s each on 32 vCPUs (AMD EPYC).", "a perfect crystal, relaxed in PBEsol in VASP, 3 runs (1 to 4 atoms): 27 to 106 s each on 32 vCPUs (AMD EPYC).", "a perfect crystal, relaxed in RPBE in VASP, 3 runs (1 to 4 atoms): 27 to 97 s each on 32 vCPUs (AMD EPYC).", "a perfect crystal, relaxed in r²SCAN+rVV10 in VASP, 3 runs (1 to 4 atoms): 52 to 306 s each on 32 vCPUs (AMD EPYC).", "a reference gas, relaxed in r²SCAN in VASP, with its vibrations, 3 runs (2 to 4 atoms): 197 to 542 s each on 16 vCPUs (AMD EPYC).", "a reference gas, relaxed in PBEsol in VASP, with its vibrations, 3 runs (2 to 4 atoms): 131 to 211 s each on 16 vCPUs (AMD EPYC).", "a reference gas, relaxed in RPBE in VASP, with its vibrations, 3 runs (2 to 4 atoms): 90 to 210 s each on 16 vCPUs (AMD EPYC).", "a reference gas, relaxed in r²SCAN+rVV10 in VASP, with its vibrations, 3 runs (2 to 4 atoms): 550 to 1,448 s each on 16 vCPUs (AMD EPYC).", "single points in r²SCAN and r²SCAN+rVV10 in VASP, with Bader charges by critic2, and r²SCAN's levels on the fine mesh, 7 runs (107 to 109 atoms): 1,642 to 5,499 s each on 32 vCPUs (AMD EPYC, Intel Xeon).", "a PBEsol single point in VASP, on the coarse mesh, 7 runs (107 to 109 atoms): 322 to 569 s each on 16 vCPUs (AMD EPYC, Intel Xeon).", "a RPBE single point in VASP, on the coarse mesh, 7 runs (107 to 109 atoms): 428 to 884 s each on 16 vCPUs (AMD EPYC, Intel Xeon).", "a search for forms and paths with the learned potential PET-OMat-S 1.0, which only proposes structures (109 atoms): 393 s on 8 vCPUs (Intel Xeon).", "a search for forms and paths with the learned potential PET-MAD-S 1.6, which only proposes structures (109 atoms): 893 s on 8 vCPUs (AMD EPYC).", "the choice of the next runs, with any further paths from the learned potential PET-OMat-S 1.0, 4 runs: 2 to 3 s each on 4 vCPUs (AMD EPYC).", "a r²SCAN single point in VASP, to screen a proposed structure, 12 runs (107 to 109 atoms): 391 to 1,937 s each on 16 vCPUs (AMD EPYC, Intel Xeon).", "a r²SCAN relaxation in VASP, with the guest's force constants, 3 runs (108 to 109 atoms): 1,450 to 1,717 s each on 32 vCPUs (AMD EPYC, Intel Xeon).", "a r²SCAN search for a saddle in VASP, with the guest's force constants and a descent to its ends (109 atoms): 3,419 s on 32 vCPUs (AMD EPYC).", "PBEsol single points in VASP, with and without spin, 4 runs (108 to 109 atoms): 764 to 1,592 s each on 16 vCPUs (AMD EPYC, Intel Xeon).", "a search for single sites' forms with the learned potential PET-MAD-S 1.6, which only proposes structures, 2 runs (107 atoms): 406 to 412 s each on 4 vCPUs (AMD EPYC).", "a search for single sites' forms with the learned potential PET-OMat-S 1.0, which only proposes structures, 2 runs (107 atoms): 220 to 235 s each on 4 vCPUs (AMD EPYC).", "a r²SCAN relaxation in VASP, 2 runs (107 atoms): 782 to 857 s each on 32 vCPUs (AMD EPYC).", "a search for the guest's forms at a vacancy with the learned potential PET-OMat-S 1.0, which only proposes structures, 4 runs (108 atoms): 120 to 232 s each on 8 vCPUs (AMD EPYC, Intel Xeon).", "a search for the guest's forms at a vacancy with the learned potential PET-MAD-S 1.6, which only proposes structures, 2 runs (108 atoms): 227 to 233 s each on 8 vCPUs (AMD EPYC, Intel Xeon)."]}